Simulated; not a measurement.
{"material": "P6₃/mmc V₂AlC(10-10) on I4₁/amd HfSiO₄(100)", "family": "metals on semiconductors and insulators", "design": {"substrate": "HfSiO4", "film": "V2AlC", "fit": 1}, "method": "One abrupt interface between two stoichiometric slabs in vacuum, at 0 K, with the film strained to the substrate. Indices are on the axes of each space group's standard setting. Each crystal was relaxed beforehand in r²SCAN+rVV10 in VASP. The learned potential PET-MAD ranked its faces and endings, and with D3 chose the arrangement, and but for magnetic metals and some other magnets set the film's thinning and inner displacements and each slab's far face, which DFT holds as they are. r²SCAN+rVV10 in our DFT code (PAW, 480 eV, dipole correction) relaxed up to 6 Å on each side of the interface, and the same atoms of each slab alone, for up to three pairs of endings. The values are those of the pair with the highest work of separation less the cost of its two cuts, which is the potential's less what the bare slabs gain in DFT. Band edges are those of the unstrained bulk crystals in HSE06, plus any spin–orbit shift from r²SCAN in VASP, lined up by the atoms' potentials in each slab's middle, and followed to the interface along any field there.", "check_against_measurements": {"summary": "The barriers were compared with published measurements on 249 pairs, whatever face was measured and with a pair's two barriers related by its measured gap, and were 0.45 eV off for electrons and 0.53 for holes (root mean square), with the largest misses on wide gaps. Their differences between two substrates under one metal beat predicting none, though for electrons only narrowly without the gaps of over 5 eV, but those between two metals on one substrate didn't: they were 0.44 eV off against 0.38, though 70% of those measured at 0.2 eV or more had the right sign. The works were compared with those of 62 pairs, mostly from liquid drops on ceramics or glass and then raised by 28% (the median by which the solid metals' calculated surface energies exceed their liquids' measured surface tensions), and were 0.76 J/m² too high on average, most of all on nitrides, SiC and diamond, and their differences were worse than predicting none (1.04 against 0.54 J/m²). The dipole is unchecked. Where two metals' barriers were calculated to differ by 0.65 eV or more, the measured difference was typically a third of that, so a ranking of metals is the calculation's, and may not hold in real contacts. The 25 electron barriers that were calculated at 0.6 eV or less, with 1.5 eV or more for holes, were 0.5 eV too low on average. About a fifth of the library was added after this comparison: most of its magnets, ordered alloys and semimetals, every crystal of over 24 atoms, and those with Pr, Nd or a noble gas. Eleven electron barriers with those metals, seven of them Cr's, were then 0.77 eV off, or 0.43 without Cr on BN, which was 2.2 eV too low. Three more were stopped unfinished.", "properties": {"electron barrier": {"bar": "missed, with an error in a change of substrate of 0.63 eV, against a bar of 0.40 and 1.31 for predicting no change", "least_change_taken_as_resolved": "0.65 eV"}, "hole barrier": {"bar": "missed, with an error in a change of substrate of 0.80 eV, against a bar of 0.40 and 1.71 for predicting no change", "least_change_taken_as_resolved": "0.8 eV"}}, "failed": {"a barrier's change between two metals on one substrate": "an error of 0.44 eV, against a bar of 0.40 and 0.38 for predicting no change", "work of separation": "an error in a change of 1.04 J/m², against a bar of 0.45 and 0.54 for predicting no change"}}, "known_limit": "Against measurements of liquid metals on crystals with a gap, this method's works of separation did worse than predicting no change. They are those of ideal, clean faces, and can be many times the measured ones, above all on diamond, SiC and nitrides.", "warnings": ["Nothing tests how far the two crystals would react in time, or whether this interface could be grown. Other faces, endings or oxygen contents can give very different values."], "substrate": {"formula": "HfSiO4", "space_group": "I4_1/amd", "lattice_lengths_A": [6.557, 6.557, 5.963], "face": "(100)", "cells_in_the_ending": 1, "outer_planes_before_relaxing": "O₂, Hf₂Si₂O₄ at 1.2 Å, O₂ at 2.4 Å", "on_the_relaxed_bare_face": "each element's outermost atom lies at a depth of 0.0 Å for O, 1.1 Å for Si and 1.2 Å for Hf", "hse06_gap_eV": 7.29, "r2scan_rvv10_gap_without_spin_orbit_coupling_eV": 6.06, "spin_orbit_coupling_included": true, "bare_ionisation_energy_eV": 9.16, "bare_electron_affinity_eV": 1.87}, "film": {"formula": "V2AlC", "space_group": "P6_3/mmc", "lattice_lengths_A": [2.88, 2.88, 13.097], "face": "(10-10)", "cells_in_the_ending": 1, "outer_planes_before_relaxing": "Al, V₂ at 0.8 Å, C₂ at 1.7 Å, V₂Al at 2.5 Å", "on_the_relaxed_bare_face": "each element's outermost atom lies at a depth of 0.0 Å for Al, 0.8 Å for V and 1.3 Å for C", "note": "The lattice lengths are the unstrained crystal's, and the bare levels the strained film's.", "bare_work_function_eV": 4.37}, "fit": "2 cells of V₂AlC(10-10) on 2 of HfSiO₄(100), with [1-210] along [001], in 78.2 Å² and 224 atoms; the film is strained by +3.5% and +0.1% in the plane and −0.3% along its normal", "values": {"electron_barrier_eV": 2.03, "hole_barrier_eV": 5.26, "work_of_separation_J_per_m2": 0.76, "shortest_distance_across_A": 1.81, "interface_dipole_eV": 0.48}, "standard_errors": {}, "definitions": {"electron_barrier_eV": "The substrate's conduction edge less the Fermi level.", "hole_barrier_eV": "The Fermi level less the substrate's valence edge.", "work_of_separation_J_per_m2": "The energy to part the interface into two relaxed slabs, with the film still strained.", "shortest_distance_across_A": "The shortest distance between an atom of the substrate and one of the film.", "interface_dipole_eV": "How far joining raises the film's levels against the substrate's, from where a common vacuum level puts them."}, "search": ["the learned potential PET-MAD, with D3's dispersion, relaxed 32 placings, and has a work of separation of 0.94 J/m² for this one", "HfSiO₄ ends, before relaxing and in one cell of its face, in O₂, Hf₂Si₂O₄ at 1.2 Å, O₂ at 2.4 Å", "V₂AlC ends, before relaxing and in one cell of its face, in Al, V₂ at 0.8 Å, C₂ at 1.7 Å, V₂Al at 2.5 Å"], "other_endings": [], "bonding": "shortest distance across 1.81 Å (Al–O, the film's atom first); contacts within 1.17 times their covalent radii and 0.7 Å of both atoms' shortest: Al–O 1.3 per nm² at 1.81 Å, V–O 2.6 per nm² at 2.05–2.06 Å, Al–Hf 1.3 per nm² at 3.19 Å", "structure": {"cell_A": [[5.963, 0.0, 0.0], [0.0, 13.114, 0.0], [0.0, 0.0, 46.08]], "symbols": "O O Hf Hf Si Si O O O O O O O O Hf Hf Si Si O O O O O O O O Hf Hf Si Si O O O O O O O O Hf Hf Si Si O O O O O O O O Hf Hf Si Si O O O O O O O O Hf Hf Si Si O O O O O O O O Hf Hf Si Si O O O O O O O O Hf Hf Si Si O O O O O O O O Hf Hf Si Si O O O O O O O O Hf Hf Si Si O O O O O O O O Hf Hf Si Si O O O O O O O O Hf Hf Si Si O O O O O O Al V V C C V V Al V V Al C C V V Al V V Al C C V V Al V V Al C C V V Al V V Al C C V V Al Al V V C C V V Al V V Al C C V V Al V V Al C C V V Al V V Al C C V V Al V V Al C C V V Al", "substrate_atoms": 144, "positions_from_the_learned_potential_A": [[4.72, 3.28, 6.72], [5.71, 0.0, 6.72], [1.42, 13.11, 7.95], [3.05, 3.28, 7.95], [5.93, 3.28, 7.78], [4.51, 13.11, 7.78], [1.11, 2.09, 7.77], [3.36, 1.18, 7.77], [1.11, 4.46, 7.77], [3.36, 5.37, 7.77], [5.49, 13.11, 9.13], [4.95, 3.28, 9.13], [1.88, 6.56, 9.97], [2.59, 3.28, 9.97], [4.49, 3.28, 11.18], [5.94, 6.56, 11.18], [2.97, 6.56, 11.19], [1.5, 3.28, 11.19], [4.04, 5.34, 11.19], [0.43, 4.49, 11.19], [4.04, 1.21, 11.19], [0.43, 2.06, 11.19], [2.57, 3.28, 12.4], [1.9, 6.56, 12.4], [4.89, 3.28, 13.25], [5.55, 6.56, 13.25], [1.49, 6.56, 14.47], [2.98, 3.28, 14.47], [0.0, 3.28, 14.47], [4.47, 6.56, 14.47], [1.08, 2.07, 14.47], [3.4, 1.21, 14.47], [1.08, 4.49, 14.47], [3.4, 5.34, 14.47], [5.55, 0.0, 15.68], [4.89, 3.28, 15.68], [1.9, 6.56, 16.53], [2.57, 3.28, 16.53], [4.47, 3.28, 17.74], [0.0, 6.56, 17.74], [2.98, 6.56, 17.74], [1.49, 3.28, 17.74], [4.06, 5.34, 17.74], [0.41, 4.49, 17.74], [4.06, 1.21, 17.74], [0.41, 2.07, 17.74], [2.57, 3.28, 18.96], [1.9, 6.56, 18.96], [4.89, 3.28, 19.81], [5.55, 6.56, 19.81], [1.51, 6.56, 21.0], [3.0, 3.28, 20.95], [0.02, 3.28, 20.99], [4.48, 6.57, 21.01], [1.08, 2.06, 21.02], [3.41, 1.2, 21.04], [1.07, 4.5, 21.02], [3.41, 5.36, 21.04], [5.53, 13.09, 22.26], [4.89, 3.28, 22.21], [1.95, 6.59, 23.15], [2.6, 3.28, 22.99], [4.47, 3.28, 24.21], [0.0, 13.11, 24.26], [2.93, 0.02, 24.45], [1.47, 3.28, 24.14], [4.09, 5.36, 24.56], [0.38, 4.48, 24.15], [4.09, 1.2, 24.57], [0.38, 2.08, 24.14], [2.58, 3.28, 25.31], [1.73, 0.2, 25.54], [4.72, 9.83, 6.72], [5.71, 6.56, 6.72], [1.42, 6.56, 7.95], [3.05, 9.83, 7.95], [5.93, 9.83, 7.78], [4.51, 6.55, 7.78], [1.11, 8.65, 7.77], [3.36, 7.74, 7.77], [1.11, 11.02, 7.77], [3.36, 11.93, 7.77], [5.49, 6.56, 9.13], [4.95, 9.84, 9.13], [1.88, 13.11, 9.97], [2.59, 9.84, 9.97], [4.49, 9.84, 11.18], [5.94, 13.11, 11.18], [2.97, 13.11, 11.19], [1.5, 9.83, 11.19], [4.04, 11.9, 11.19], [0.43, 11.05, 11.19], [4.04, 7.77, 11.19], [0.43, 8.62, 11.19], [2.57, 9.84, 12.4], [1.9, 13.11, 12.4], [4.89, 9.84, 13.25], [5.55, 13.11, 13.25], [1.49, 13.11, 14.47], [2.98, 9.84, 14.47], [0.0, 9.84, 14.47], [4.47, 13.11, 14.47], [1.08, 8.62, 14.47], [3.4, 7.77, 14.47], [1.08, 11.05, 14.47], [3.4, 11.9, 14.47], [5.55, 6.56, 15.68], [4.89, 9.84, 15.68], [1.9, 13.11, 16.53], [2.57, 9.84, 16.53], [4.47, 9.84, 17.74], [0.0, 13.11, 17.74], [2.98, 13.11, 17.74], [1.49, 9.84, 17.74], [4.06, 11.9, 17.74], [0.41, 11.05, 17.74], [4.06, 7.77, 17.74], [0.41, 8.62, 17.74], [2.57, 9.84, 18.96], [1.9, 13.11, 18.96], [4.89, 9.84, 19.81], [5.55, 13.11, 19.81], [1.51, 13.11, 21.0], [2.95, 9.84, 21.0], [5.94, 9.84, 21.02], [4.48, 13.1, 21.01], [1.05, 8.62, 21.04], [3.4, 7.78, 21.04], [1.05, 11.05, 21.04], [3.4, 11.9, 21.04], [5.53, 6.58, 22.26], [4.87, 9.84, 22.26], [1.95, 13.08, 23.15], [2.5, 9.84, 23.11], [4.37, 9.84, 24.26], [0.0, 6.57, 24.26], [2.93, 6.54, 24.45], [1.51, 9.84, 24.45], [4.05, 11.94, 24.48], [0.38, 11.04, 24.49], [4.05, 7.74, 24.48], [0.38, 8.64, 24.49], [2.71, 9.84, 25.51], [1.73, 6.37, 25.54], [2.98, 9.85, 39.36], [4.48, 12.03, 38.6], [4.48, 7.67, 38.61], [2.99, 6.44, 38.12], [2.99, 0.15, 38.12], [4.48, 1.12, 37.19], [4.48, 5.47, 37.19], [4.47, 9.85, 37.07], [2.99, 12.03, 36.37], [2.98, 7.68, 36.37], [2.98, 3.3, 36.41], [4.47, 6.54, 35.54], [4.47, 0.06, 35.54], [2.98, 1.15, 34.71], [2.98, 5.45, 34.71], [2.98, 9.85, 34.68], [4.47, 12.03, 33.92], [4.47, 7.68, 33.92], [4.47, 3.3, 33.93], [2.98, 6.58, 33.09], [2.98, 0.02, 33.08], [4.48, 1.13, 32.24], [4.48, 5.47, 32.24], [4.48, 9.86, 32.21], [2.98, 12.01, 31.45], [2.98, 7.7, 31.45], [2.98, 3.3, 31.57], [4.48, 6.61, 30.62], [4.48, 13.1, 30.61], [5.96, 1.13, 29.73], [5.96, 5.46, 29.74], [0.01, 9.85, 29.76], [4.48, 12.03, 28.97], [4.48, 7.68, 28.97], [4.43, 3.29, 29.29], [3.01, 6.7, 28.07], [3.01, 13.0, 28.07], [4.47, 1.09, 27.52], [4.47, 5.49, 27.53], [2.92, 3.29, 27.07], [0.0, 9.85, 39.36], [1.5, 12.03, 38.6], [1.5, 7.67, 38.61], [0.0, 6.44, 38.12], [0.0, 0.15, 38.12], [1.49, 1.12, 37.19], [1.49, 5.47, 37.19], [1.49, 9.85, 37.07], [0.0, 12.03, 36.37], [0.0, 7.68, 36.37], [0.0, 3.3, 36.41], [1.49, 6.54, 35.54], [1.49, 0.06, 35.54], [0.0, 1.15, 34.71], [0.0, 5.45, 34.71], [0.0, 9.85, 34.68], [1.49, 12.03, 33.92], [1.49, 7.68, 33.92], [1.49, 3.3, 33.93], [5.96, 6.58, 33.09], [0.0, 0.02, 33.08], [1.49, 1.13, 32.24], [1.49, 5.47, 32.24], [1.49, 9.85, 32.21], [0.0, 12.02, 31.45], [0.0, 7.69, 31.45], [5.96, 3.29, 31.55], [1.49, 6.61, 30.61], [1.49, 13.1, 30.61], [2.99, 1.11, 29.78], [2.99, 5.48, 29.79], [2.99, 9.85, 29.76], [1.49, 12.03, 28.96], [1.49, 7.67, 28.96], [1.52, 3.29, 29.27], [5.95, 6.73, 28.0], [5.95, 12.97, 28.0], [1.51, 0.97, 27.41], [1.51, 5.61, 27.41], [5.93, 3.29, 27.17]], "relaxed_positions_A": [[4.72, 3.28, 6.72], [5.71, 0.0, 6.72], [1.42, 13.11, 7.95], [3.05, 3.28, 7.95], [5.93, 3.28, 7.78], [4.51, 13.11, 7.78], [1.11, 2.09, 7.77], [3.36, 1.18, 7.77], [1.11, 4.46, 7.77], [3.36, 5.37, 7.77], [5.49, 13.11, 9.13], [4.95, 3.28, 9.13], [1.88, 6.56, 9.97], [2.59, 3.28, 9.97], [4.49, 3.28, 11.18], [5.94, 6.56, 11.18], [2.97, 6.56, 11.19], [1.5, 3.28, 11.19], [4.04, 5.34, 11.19], [0.43, 4.49, 11.19], [4.04, 1.21, 11.19], [0.43, 2.06, 11.19], [2.57, 3.28, 12.4], [1.9, 6.56, 12.4], [4.89, 3.28, 13.25], [5.55, 6.56, 13.25], [1.49, 6.56, 14.47], [2.98, 3.28, 14.47], [0.0, 3.28, 14.47], [4.47, 6.56, 14.47], [1.08, 2.07, 14.47], [3.4, 1.21, 14.47], [1.08, 4.49, 14.47], [3.4, 5.34, 14.47], [5.55, 0.0, 15.68], [4.89, 3.28, 15.68], [1.9, 6.56, 16.53], [2.57, 3.28, 16.53], [4.47, 3.28, 17.74], [0.0, 6.56, 17.74], [2.98, 6.56, 17.74], [1.49, 3.28, 17.74], [4.06, 5.34, 17.74], [0.41, 4.49, 17.74], [4.06, 1.21, 17.74], [0.41, 2.07, 17.74], [2.57, 3.28, 18.96], [1.9, 6.56, 18.96], [4.89, 3.28, 19.81], [5.55, 6.56, 19.81], [1.51, 6.56, 21.04], [3.01, 3.28, 20.98], [0.02, 3.28, 21.0], [4.48, 6.57, 21.03], [1.08, 2.05, 21.0], [3.41, 1.2, 21.04], [1.08, 4.5, 21.0], [3.41, 5.36, 21.03], [5.56, 13.07, 22.25], [4.89, 3.28, 22.19], [1.93, 6.64, 23.13], [2.6, 3.28, 22.97], [4.49, 3.28, 24.22], [0.01, 13.14, 24.31], [2.95, 0.03, 24.4], [1.49, 3.28, 24.14], [4.06, 5.35, 24.27], [0.42, 4.48, 24.1], [4.06, 1.21, 24.28], [0.42, 2.07, 24.1], [2.6, 3.28, 25.31], [1.78, 0.2, 25.53], [4.72, 9.83, 6.72], [5.71, 6.56, 6.72], [1.42, 6.56, 7.95], [3.05, 9.83, 7.95], [5.93, 9.83, 7.78], [4.51, 6.55, 7.78], [1.11, 8.65, 7.77], [3.36, 7.74, 7.77], [1.11, 11.02, 7.77], [3.36, 11.93, 7.77], [5.49, 6.56, 9.13], [4.95, 9.84, 9.13], [1.88, 13.11, 9.97], [2.59, 9.84, 9.97], [4.49, 9.84, 11.18], [5.94, 13.11, 11.18], [2.97, 13.11, 11.19], [1.5, 9.83, 11.19], [4.04, 11.9, 11.19], [0.43, 11.05, 11.19], [4.04, 7.77, 11.19], [0.43, 8.62, 11.19], [2.57, 9.84, 12.4], [1.9, 13.11, 12.4], [4.89, 9.84, 13.25], [5.55, 13.11, 13.25], [1.49, 13.11, 14.47], [2.98, 9.84, 14.47], [0.0, 9.84, 14.47], [4.47, 13.11, 14.47], [1.08, 8.62, 14.47], [3.4, 7.77, 14.47], [1.08, 11.05, 14.47], [3.4, 11.9, 14.47], [5.55, 6.56, 15.68], [4.89, 9.84, 15.68], [1.9, 13.11, 16.53], [2.57, 9.84, 16.53], [4.47, 9.84, 17.74], [0.0, 13.11, 17.74], [2.98, 13.11, 17.74], [1.49, 9.84, 17.74], [4.06, 11.9, 17.74], [0.41, 11.05, 17.74], [4.06, 7.77, 17.74], [0.41, 8.62, 17.74], [2.57, 9.84, 18.96], [1.9, 13.11, 18.96], [4.89, 9.84, 19.81], [5.55, 13.11, 19.81], [1.51, 13.11, 21.04], [2.95, 9.84, 21.04], [5.94, 9.84, 21.04], [4.48, 13.1, 21.03], [1.06, 8.62, 21.03], [3.4, 7.78, 21.03], [1.06, 11.05, 21.03], [3.4, 11.89, 21.03], [5.56, 6.6, 22.25], [4.86, 9.84, 22.27], [1.93, 13.03, 23.13], [2.5, 9.84, 23.12], [4.4, 9.84, 24.31], [0.01, 6.53, 24.31], [2.95, 6.53, 24.4], [1.52, 9.84, 24.47], [4.07, 11.95, 24.5], [0.39, 11.04, 24.51], [4.07, 7.72, 24.5], [0.38, 8.63, 24.51], [2.73, 9.83, 25.53], [1.78, 6.36, 25.52], [2.99, 9.85, 39.48], [4.49, 12.04, 38.72], [4.49, 7.67, 38.72], [3.0, 6.45, 38.23], [3.0, 0.15, 38.23], [4.49, 1.12, 37.31], [4.49, 5.48, 37.3], [4.49, 9.85, 37.19], [3.0, 12.03, 36.49], [3.0, 7.68, 36.49], [3.0, 3.3, 36.52], [4.49, 6.54, 35.66], [4.49, 0.06, 35.66], [2.99, 1.15, 34.83], [2.99, 5.45, 34.83], [2.99, 9.85, 34.79], [4.49, 12.03, 34.03], [4.48, 7.69, 34.03], [4.48, 3.3, 34.05], [2.99, 6.58, 33.2], [2.99, 0.02, 33.2], [4.49, 1.14, 32.34], [4.49, 5.46, 32.35], [4.49, 9.86, 32.32], [3.0, 12.01, 31.57], [3.0, 7.7, 31.57], [2.97, 3.3, 31.65], [4.48, 6.61, 30.73], [4.48, 13.11, 30.73], [5.97, 1.11, 29.88], [5.97, 5.49, 29.88], [0.03, 9.86, 29.84], [4.49, 12.01, 29.1], [4.49, 7.7, 29.1], [4.48, 3.3, 29.38], [3.0, 6.72, 28.17], [3.01, 12.99, 28.17], [4.51, 1.14, 27.76], [4.51, 5.46, 27.76], [2.99, 3.3, 27.08], [0.01, 9.85, 39.48], [1.51, 12.04, 38.72], [1.51, 7.67, 38.72], [0.02, 6.45, 38.23], [0.02, 0.15, 38.23], [1.51, 1.12, 37.31], [1.51, 5.48, 37.3], [1.5, 9.85, 37.19], [0.02, 12.03, 36.49], [0.01, 7.68, 36.49], [0.01, 3.3, 36.52], [1.5, 6.54, 35.66], [1.5, 0.06, 35.66], [0.01, 1.15, 34.83], [0.01, 5.45, 34.83], [0.01, 9.85, 34.79], [1.5, 12.03, 34.03], [1.5, 7.69, 34.03], [1.5, 3.3, 34.05], [5.97, 6.58, 33.2], [0.01, 0.02, 33.2], [1.5, 1.13, 32.35], [1.5, 5.47, 32.35], [1.51, 9.86, 32.32], [0.01, 12.01, 31.56], [0.01, 7.7, 31.56], [6.0, 3.3, 31.64], [1.5, 6.62, 30.74], [1.5, 13.09, 30.73], [2.98, 1.12, 29.9], [2.98, 5.48, 29.9], [3.0, 9.86, 29.84], [1.51, 12.03, 29.09], [1.51, 7.68, 29.09], [1.49, 3.3, 29.26], [5.99, 6.76, 28.13], [5.99, 12.95, 28.13], [1.52, 0.95, 27.42], [1.52, 5.64, 27.43], [5.87, 3.3, 27.09]], "largest_force_eV_per_A": 0.038}, "run_times": ["structure search with the learned potential PET-MAD and D3 (224 atoms): 790 s on 16 vCPUs (AMD EPYC).", "r²SCAN+rVV10 potentials and edges of a bulk crystal in our DFT code (12 atoms): 7 s on 16 vCPUs (AMD EPYC).", "HSE06 band edges of a bulk crystal in our DFT code (12 atoms): 29 s on 16 vCPUs (Intel Xeon).", "r²SCAN+rVV10 relaxation of a slab in our DFT code, 3 runs (80 to 224 atoms): 167 to 3,206 s each on 16 vCPUs (Intel Xeon).", "r²SCAN+rVV10 single point of a slab in our DFT code (224 atoms): 675 s on 60 vCPUs (AMD EPYC).", "r²SCAN+rVV10 single point of a slab in our DFT code, 2 runs (80 to 144 atoms): 144 to 314 s each on 16 vCPUs (Intel Xeon)."]}